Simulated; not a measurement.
{"formula": "BaNi2S4", "space_group": "P2_1/m", "property": "Seebeck coefficient against doping and temperature", "of": {"carriers": "holes"}, "method": {"name": "Boltzmann equation at a constant relaxation time, on r²SCAN's bands with spin–orbit coupling", "program": "The DFT code and BoltzTraP2 26.3.1", "known_error": "In our tests on 18 doped crystals with gaps under 1 eV in r²SCAN, it missed 76 measured coefficients by 24 μV/K in the median, and nine in ten by under 100."}, "notes": ["BoltzTraP2 interpolated the bands from 200 k-points that symmetry leaves distinct, and misses further points near the edges by about 1 meV.", "Each mass is that of one parabolic band with as many holes and the same conductivity or Seebeck coefficient. Those are of the holes alone, and count the undoped crystal's own among them.", "The values without an axis are for grains of all orientations side by side. In so low a symmetry the axes are the conductivity's principal ones, which are found anew at each doping and temperature.", "While one sign of carrier conducts, the coefficient depends on how the relaxation time changes with energy, and not on its length. The second set of values has scattering in proportion to the density of states, which in doped crystals missed measurements by more, nearly always falling short, and sometimes had the wrong sign.", "Doping only moves the Fermi level in the static crystal's bands, which is crude at 10²¹ per cm³. Phonon drag and polarons are left out, and whether the crystal can be so doped or so heated isn't calculated."], "caution": "Some of these results are doubtful; see the notes after them.", "structure": {"cell": {"a": 6.495, "b": 6.515, "c": 7.145, "beta": 109.43}, "sites": [["Ba", "2e", 0.2825, 0.25, 0.4927], ["Ni", "2a", 0, 0, 0], ["Ni", "2e", 0.5125, 0.25, 0.0079], ["S", "2e", 0.0254, 0.25, 0.8004], ["S", "2e", 0.7909, 0.25, 0.5134], ["S", "4f", 0.3595, 0.0034, 0.1237]], "relaxed_in": "r²SCAN", "starting_structure": "a guess, made by putting other elements into another crystal's structure, and relaxing or resizing it with learned potentials"}, "values": {"net_doping_per_cm3": [1e+18, 1e+19, 1e+20, 1e+21], "seebeck_coefficient_microvolt_per_K": {"300 K": [663, 464, 269, 97], "600 K": [520, 540, 345, 154], "900 K": [-291, 36, 376, 197]}, "seebeck_coefficient_with_scattering_by_density_of_states_microvolt_per_K": {"300 K": [607, 409, 216, 45], "600 K": [288, 482, 290, 100], "900 K": [-414, -216, 305, 143]}, "seebeck_coefficient_by_axis_microvolt_per_K": {"best conducting": {"300 K": [664, 466, 268, 122], "600 K": [687, 564, 367, 176], "900 K": [-398, -134, 400, 208]}, "second": {"300 K": [675, 477, 283, 84], "600 K": [402, 526, 332, 139], "900 K": [-356, 344, 359, 191]}, "third": {"300 K": [642, 443, 248, 64], "600 K": [419, 510, 316, 125], "900 K": [31, -83, 343, 172]}}, "conductivity_over_relaxation_time_1e18_per_ohm_m_s": {"300 K": [0.0083, 0.083, 0.83, 7.3], "600 K": [0.0075, 0.062, 0.61, 5.3], "900 K": [0.11, 0.097, 0.43, 3.8]}, "conductivity_over_relaxation_time_by_axis_1e18_per_ohm_m_s": {"best conducting": {"300 K": [0.0096, 0.096, 0.96, 9.4], "600 K": [0.0091, 0.083, 0.82, 7.7], "900 K": [0.18, 0.13, 0.62, 5.7]}, "second": {"300 K": [0.0094, 0.094, 0.94, 8.2], "600 K": [0.0088, 0.068, 0.66, 5.4], "900 K": [0.079, 0.097, 0.45, 3.8]}, "third": {"300 K": [0.006, 0.06, 0.58, 4.1], "600 K": [0.0046, 0.036, 0.35, 2.7], "900 K": [0.076, 0.061, 0.22, 1.8]}}, "undoped_seebeck_coefficient_microvolt_per_K": {"600 K": -375, "900 K": -320}, "undoped_seebeck_coefficient_with_scattering_by_density_of_states_microvolt_per_K": {"600 K": -555, "900 K": -425}, "undoped_seebeck_coefficient_by_axis_microvolt_per_K": {"best conducting": {"600 K": -526, "900 K": -415}, "second": {"600 K": -453, "900 K": -376}, "third": {"600 K": 106, "900 K": -15}}, "undoped_conductivity_over_relaxation_time_1e18_per_ohm_m_s": {"600 K": 0.0058, "900 K": 0.12}, "undoped_conductivity_over_relaxation_time_by_axis_1e18_per_ohm_m_s": {"best conducting": {"600 K": 0.0094, "900 K": 0.19}, "second": {"600 K": 0.0043, "900 K": 0.084}, "third": {"600 K": 0.0037, "900 K": 0.077}}, "undoped_carriers_of_each_sign_per_cm3": {"600 K": 2.4e+17, "900 K": 5.7e+18}, "fermi_level_below_the_valence_band_top_eV": {"300 K": [-0.14, -0.08, -0.01, 0.08], "600 K": [-0.33, -0.21, -0.09, 0.05], "900 K": [-0.42, -0.36, -0.2, -0.01]}, "conductivity_mass_in_electron_masses": {"300 K": [3.4, 3.4, 3.4, 3.9], "600 K": [4.5, 4.5, 4.6, 5.4], "900 K": [6.6, 6.6, 6.6, 7.5]}, "seebeck_mass_in_electron_masses": {"300 K": [3.7, 3.7, 3.7, 3.5], "600 K": [3.4, 3.4, 3.4, 3.2], "900 K": [3.2, 3.2, 3.2, 3.1]}, "highest_power_factor_over_relaxation_time_1e10_W_per_m_K2_s": {"300 K": 8.1, "600 K": 13, "900 K": 15}, "doping_at_that_power_factor_per_cm3": {"300 K": 4e+20, "600 K": 7e+20, "900 K": 1e+21}, "seebeck_coefficient_at_that_power_factor_microvolt_per_K": {"300 K": 157, "600 K": 182, "900 K": 197}, "gap_of_these_bands_eV": 0.77}, "ground_state": {"method": "r²SCAN", "program": "dft", "energy_above_hull_meV_per_atom": 33, "magnetic_order": "none"}, "notes_on_the_results": {"notes": ["The undoped crystal's own electrons and holes change the coefficient by 10 μV/K or more up to 10¹⁸ per cm³ at 600 K and up to 10²⁰ at 900 K, and the second set's often at heavier doping and lower temperature too. Those values, of which some even have their sign reversed, hang on the gap, and on giving electrons and holes the same relaxation time. r²SCAN usually makes a gap too narrow. HSE06 gives these bands a gap of 1.95 eV.", "The bands have a gap of 0.77 eV, against a gap of 0.77 eV without spin–orbit coupling.", "Within 0.3 eV of their top, the valence bands have maxima at the zone-boundary point k = (0.5, 0, 0) (one valley), at Γ (one valley, 0.11 eV lower), at the zone-boundary point k = (0.5, 0, 0) (one valley, 0.18 eV lower), at the zone-boundary point k = (0.5, 0, −0.5) (one valley, 0.19 eV lower) and further off at other points. Here k is in the reciprocal axes of the conventional cell. Valleys with a barrier of under 15 meV between them count as one.", "The undoped values hang on the gap, and the coefficient above all on the assumption that electrons and holes have the same relaxation time. At 300 K the gap is too wide for the sums to give them.", "The highest power factor is sought among the dopings of 10¹⁷ to 10²¹ per cm³ that give the coefficient the carriers' own sign, and leave the Fermi level within 0.5 eV of the gap. At 900 K it is still rising at one of those limits.", "The remaining notes are on the crystal's structure and ground state.", "At its size, the gap in r²SCAN is typically 20 to 40% too narrow, by our tests, and can be under half the real one."]}, "run_times": {"this_property": ["r²SCAN+SOC single point with band energies, 3 runs (14 atoms, 72 k-points): from 20 s (bands at 19 k-points) to 76 s (bands at 48 k-points) on 16 vCPUs (Intel Xeon), summing to 2.6 min.", "BoltzTraP2, band interpolation and Boltzmann transport (14 atoms, 16 bands, 200 irreducible k-points): 8 s on 4 vCPUs (AMD EPYC).", "BoltzTraP2, band interpolation and search for valleys (14 atoms, 16 bands, 200 irreducible k-points): 4 s on 4 vCPUs (AMD EPYC).", "Together these used 43 vCPU-minutes."]}}